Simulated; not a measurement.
{"material": "Pm-3m RuAl(110) on P2₁/m ZrS₃(001)", "family": "metals on semiconductors and insulators", "design": {"substrate": "ZrS3", "film": "RuAl", "fit": 1}, "method": "One abrupt interface between two stoichiometric slabs in vacuum, at 0 K, with the film strained to the substrate. Indices are on the axes of each space group's standard setting. Each crystal was relaxed beforehand in r²SCAN+rVV10 in VASP. The learned potential PET-MAD ranked its faces and endings, and with D3 chose the arrangement, and but for magnetic metals and some other magnets set the film's thinning and inner displacements and each slab's far face, which DFT holds as they are. r²SCAN+rVV10 in our DFT code (PAW, 480 eV, dipole correction) relaxed up to 6 Å on each side of the interface, and the same atoms of each slab alone, for up to three pairs of endings. The values are those of the pair with the highest work of separation less the cost of its two cuts, which is the potential's less what the bare slabs gain in DFT. Band edges are those of the unstrained bulk crystals in HSE06, plus any spin–orbit shift from r²SCAN in VASP, lined up by the atoms' potentials in each slab's middle, and followed to the interface along any field there.", "check_against_measurements": {"summary": "The barriers were compared with published measurements on 249 pairs, whatever face was measured and with a pair's two barriers related by its measured gap, and were 0.45 eV off for electrons and 0.53 for holes (root mean square), with the largest misses on wide gaps. Their differences between two substrates under one metal beat predicting none, though for electrons only narrowly without the gaps of over 5 eV, but those between two metals on one substrate didn't: they were 0.44 eV off against 0.38, though 70% of those measured at 0.2 eV or more had the right sign. The works were compared with those of 62 pairs, mostly from liquid drops on ceramics or glass and then raised by 28% (the median by which the solid metals' calculated surface energies exceed their liquids' measured surface tensions), and were 0.76 J/m² too high on average, most of all on nitrides, SiC and diamond, and their differences were worse than predicting none (1.04 against 0.54 J/m²). The dipole is unchecked. Where two metals' barriers were calculated to differ by 0.65 eV or more, the measured difference was typically a third of that, so a ranking of metals is the calculation's, and may not hold in real contacts. The 25 electron barriers that were calculated at 0.6 eV or less, with 1.5 eV or more for holes, were 0.5 eV too low on average. About a fifth of the library was added after this comparison: most of its magnets, ordered alloys and semimetals, every crystal of over 24 atoms, and those with Pr, Nd or a noble gas. Eleven electron barriers with those metals, seven of them Cr's, were then 0.77 eV off, or 0.43 without Cr on BN, which was 2.2 eV too low. Three more were stopped unfinished.", "properties": {"electron barrier": {"bar": "missed, with an error in a change of substrate of 0.63 eV, against a bar of 0.40 and 1.31 for predicting no change", "least_change_taken_as_resolved": "0.65 eV"}, "hole barrier": {"bar": "missed, with an error in a change of substrate of 0.80 eV, against a bar of 0.40 and 1.71 for predicting no change", "least_change_taken_as_resolved": "0.8 eV"}}, "failed": {"a barrier's change between two metals on one substrate": "an error of 0.44 eV, against a bar of 0.40 and 0.38 for predicting no change", "work of separation": "an error in a change of 1.04 J/m², against a bar of 0.45 and 0.54 for predicting no change"}}, "known_limit": "Against measurements of liquid metals on crystals with a gap, this method's works of separation did worse than predicting no change. They are those of ideal, clean faces, and can be many times the measured ones, above all on diamond, SiC and nitrides.", "warnings": ["Nothing tests how far the two crystals would react in time, or whether this interface could be grown. Other faces, endings or oxygen contents can give very different values."], "substrate": {"formula": "ZrS3", "space_group": "P2_1/m", "lattice_lengths_A": [5.143, 3.637, 9.022], "face": "(001)", "cells_in_the_ending": 1, "outer_planes_before_relaxing": "S₂, Zr at 1.6 Å, S at 2.5 Å", "on_the_relaxed_bare_face": "each element's outermost atom lies at a depth of 0.0 Å for S and 1.6 Å for Zr", "hse06_gap_eV": 1.97, "r2scan_rvv10_gap_without_spin_orbit_coupling_eV": 1.43, "spin_orbit_coupling_included": true, "bare_ionisation_energy_eV": 6.61, "bare_electron_affinity_eV": 4.64}, "film": {"formula": "RuAl", "space_group": "Pm-3m", "lattice_lengths_A": [2.979, 2.979, 2.979], "face": "(110)", "cells_in_the_ending": 1, "outer_planes_before_relaxing": "RuAl, RuAl at 2.1 Å", "on_the_relaxed_bare_face": "each element's outermost atom lies at a depth of 0.0 Å for Ru and 0.0 Å for Al", "note": "The lattice lengths are the unstrained crystal's, and the bare levels the strained film's.", "bare_work_function_eV": 4.84}, "fit": "3 cells of RuAl(110) on 2 of ZrS₃(001), with [1-11] along [100], in 37.4 Å² and 84 atoms; the film is strained by −0.3% and −0.3% in the plane and +0.4% along its normal", "values": {"electron_barrier_eV": 0.38, "hole_barrier_eV": 1.58, "work_of_separation_J_per_m2": 1.81, "shortest_distance_across_A": 2.32, "interface_dipole_eV": -0.19}, "standard_errors": {}, "definitions": {"electron_barrier_eV": "The substrate's conduction edge less the Fermi level.", "hole_barrier_eV": "The Fermi level less the substrate's valence edge.", "work_of_separation_J_per_m2": "The energy to part the interface into two relaxed slabs, with the film still strained.", "shortest_distance_across_A": "The shortest distance between an atom of the substrate and one of the film.", "interface_dipole_eV": "How far joining raises the film's levels against the substrate's, from where a common vacuum level puts them."}, "search": ["the learned potential PET-MAD, with D3's dispersion, relaxed 32 placings, and has a work of separation of 2.02 J/m² for this one", "ZrS₃ ends, before relaxing and in one cell of its face, in S₂, Zr at 1.6 Å, S at 2.5 Å", "RuAl ends, before relaxing and in one cell of its face, in RuAl, RuAl at 2.1 Å"], "other_endings": [], "bonding": "shortest distance across 2.32 Å (Ru–S, the film's atom first); contacts within 1.17 times their covalent radii and 0.7 Å of both atoms' shortest: Ru–S 16.0 per nm² at 2.32–2.43 Å, Al–S 5.3 per nm² at 2.32–2.37 Å", "structure": {"cell_A": [[0.0, 5.143, 0.0], [-7.273, 0.0, 0.0], [0.0, 0.0, 50.4]], "symbols": "S S Zr S S Zr S S S S Zr S S Zr S S S S Zr S S Zr S S S S Zr S S Zr S S S S Zr S S Zr S S S S Zr S S Zr S S Ru Al Ru Al Ru Al Ru Al Ru Al Ru Al Ru Al Ru Al Ru Al Ru Al Ru Al Ru Al Ru Al Ru Al Ru Al Ru Al Ru Al Ru Al", "substrate_atoms": 48, "positions_from_the_learned_potential_A": [[-2.73, 5.06, 7.09], [-2.73, 1.98, 7.1], [-0.91, 0.95, 8.66], [-0.91, 3.52, 9.58], [-2.73, 0.94, 10.53], [-2.73, 3.52, 11.44], [-0.91, 2.47, 13.0], [-0.91, 4.54, 13.02], [-2.73, 1.09, 16.04], [-2.73, 3.15, 16.06], [-0.91, 2.11, 17.62], [-0.91, 4.68, 18.52], [-2.73, 2.11, 19.49], [-2.73, 4.68, 20.39], [-0.91, 3.64, 21.95], [-0.91, 0.56, 21.97], [-2.73, 2.25, 24.99], [-2.73, 4.31, 25.01], [-0.91, 3.27, 26.57], [-0.91, 0.72, 27.51], [-2.72, 3.29, 28.42], [-2.72, 0.78, 29.38], [-0.91, 4.55, 30.62], [-0.96, 2.01, 31.01], [-6.36, 5.06, 7.09], [-6.37, 1.98, 7.1], [-4.55, 0.95, 8.66], [-4.55, 3.52, 9.58], [-6.37, 0.94, 10.53], [-6.36, 3.52, 11.44], [-4.55, 2.47, 13.0], [-4.55, 4.54, 13.02], [-6.36, 1.09, 16.04], [-6.36, 3.15, 16.06], [-4.55, 2.11, 17.62], [-4.55, 4.68, 18.52], [-6.36, 2.11, 19.49], [-6.36, 4.68, 20.39], [-4.55, 3.64, 21.95], [-4.55, 0.56, 21.97], [-6.36, 2.25, 24.99], [-6.36, 4.31, 25.01], [-4.55, 3.27, 26.57], [-4.56, 0.72, 27.53], [-6.36, 3.28, 28.42], [-6.4, 0.78, 29.39], [-4.58, 4.66, 30.66], [-4.47, 2.16, 30.98], [-3.89, 0.33, 43.31], [-6.32, 4.62, 43.28], [-5.11, 3.76, 41.2], [-5.11, 1.19, 41.23], [-3.89, 0.33, 39.13], [-6.32, 4.62, 39.11], [-5.1, 3.76, 37.01], [-5.1, 1.19, 37.03], [-3.89, 0.34, 34.91], [-6.32, 4.62, 34.92], [-5.05, 3.74, 32.73], [-5.18, 1.09, 32.96], [-6.32, 2.04, 43.31], [-1.47, 1.19, 43.28], [-0.26, 0.33, 41.2], [-0.26, 2.9, 41.23], [-6.32, 2.05, 39.13], [-1.47, 1.19, 39.11], [-0.26, 0.33, 37.01], [-0.26, 2.9, 37.03], [-6.31, 2.05, 34.93], [-1.47, 1.19, 34.89], [-0.32, 0.37, 32.65], [-0.19, 3.0, 32.99], [-1.47, 3.76, 43.31], [-3.89, 2.9, 43.28], [-2.68, 2.04, 41.2], [-2.68, 4.62, 41.23], [-1.47, 3.76, 39.13], [-3.89, 2.9, 39.11], [-2.68, 2.05, 37.01], [-2.68, 4.62, 37.02], [-1.47, 3.75, 34.91], [-3.89, 2.89, 34.9], [-2.71, 2.03, 32.62], [-2.68, 4.61, 32.92]], "relaxed_positions_A": [[-2.73, 5.06, 7.09], [-2.73, 1.98, 7.1], [-0.91, 0.95, 8.66], [-0.91, 3.52, 9.58], [-2.73, 0.94, 10.53], [-2.73, 3.52, 11.44], [-0.91, 2.47, 13.0], [-0.91, 4.54, 13.02], [-2.73, 1.09, 16.04], [-2.73, 3.15, 16.06], [-0.91, 2.11, 17.62], [-0.91, 4.68, 18.52], [-2.73, 2.11, 19.49], [-2.73, 4.68, 20.39], [-0.91, 3.64, 21.95], [-0.91, 0.56, 21.97], [-2.73, 2.25, 24.99], [-2.73, 4.31, 25.01], [-0.91, 3.27, 26.57], [-0.91, 0.73, 27.49], [-2.72, 3.32, 28.41], [-2.71, 0.82, 29.39], [-0.94, 4.54, 30.59], [-0.94, 2.01, 31.05], [-6.36, 5.06, 7.09], [-6.37, 1.98, 7.1], [-4.55, 0.95, 8.66], [-4.55, 3.52, 9.58], [-6.37, 0.94, 10.53], [-6.36, 3.52, 11.44], [-4.55, 2.47, 13.0], [-4.55, 4.54, 13.02], [-6.36, 1.09, 16.04], [-6.36, 3.15, 16.06], [-4.55, 2.11, 17.62], [-4.55, 4.68, 18.52], [-6.36, 2.11, 19.49], [-6.36, 4.68, 20.39], [-4.55, 3.64, 21.95], [-4.55, 0.56, 21.97], [-6.36, 2.25, 24.99], [-6.36, 4.31, 25.01], [-4.55, 3.27, 26.57], [-4.56, 0.72, 27.53], [-6.37, 3.29, 28.43], [-6.41, 0.78, 29.42], [-4.57, 4.66, 30.65], [-4.49, 2.15, 30.99], [-3.9, 0.31, 43.35], [-6.32, 4.59, 43.32], [-5.11, 3.74, 41.24], [-5.11, 1.17, 41.27], [-3.9, 0.31, 39.17], [-6.32, 4.6, 39.15], [-5.11, 3.74, 37.03], [-5.1, 1.17, 37.06], [-3.89, 0.3, 34.94], [-6.32, 4.6, 34.92], [-5.06, 3.74, 32.73], [-5.18, 1.09, 33.0], [-6.32, 2.02, 43.35], [-1.47, 1.16, 43.32], [-0.26, 0.31, 41.24], [-0.26, 2.88, 41.27], [-6.32, 2.02, 39.17], [-1.47, 1.17, 39.15], [-0.26, 0.31, 37.03], [-0.26, 2.88, 37.06], [-6.32, 2.03, 34.95], [-1.48, 1.17, 34.88], [-0.31, 0.34, 32.64], [-0.19, 2.97, 33.02], [-1.47, 3.73, 43.35], [-3.9, 2.88, 43.32], [-2.69, 2.02, 41.24], [-2.69, 4.59, 41.27], [-1.47, 3.74, 39.17], [-3.9, 2.88, 39.15], [-2.68, 2.02, 37.02], [-2.68, 4.6, 37.06], [-1.48, 3.74, 34.94], [-3.89, 2.87, 34.89], [-2.71, 2.0, 32.62], [-2.68, 4.59, 32.94]], "largest_force_eV_per_A": 0.054}, "run_times": ["structure search with the learned potential PET-MAD and D3 (84 atoms): 76 s on 16 vCPUs (Intel Xeon).", "r²SCAN+rVV10 potentials and edges of a bulk crystal in our DFT code (8 atoms): 8 s on 16 vCPUs (AMD EPYC).", "HSE06 band edges of a bulk crystal in our DFT code (8 atoms): 9 s on 16 vCPUs (AMD EPYC).", "r²SCAN+rVV10 relaxation of a slab in our DFT code, 3 runs (36 to 84 atoms): 30 to 222 s each on 16 vCPUs (AMD EPYC, Intel Xeon).", "r²SCAN+rVV10 single point of a slab in our DFT code, 3 runs (36 to 84 atoms): 27 to 375 s each on 16 vCPUs (AMD EPYC, Intel Xeon)."]}